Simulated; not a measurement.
{"material": "Fm-3m Ac(111) on C2/c ZnSiO₃(110)", "family": "metals on semiconductors and insulators", "design": {"substrate": "ZnSiO3", "film": "Ac", "fit": 1}, "method": "One abrupt interface between two stoichiometric slabs in vacuum, at 0 K, with the film strained to the substrate. Indices are on the axes of each space group's standard setting. Each crystal was relaxed beforehand in r²SCAN+rVV10 in VASP. The learned potential PET-MAD ranked its faces and endings, and with D3 chose the arrangement, and but for magnetic metals and some other magnets set the film's thinning and inner displacements and each slab's far face, which DFT holds as they are. r²SCAN+rVV10 in our DFT code (PAW, 480 eV, dipole correction) relaxed up to 6 Å on each side of the interface, and the same atoms of each slab alone, for up to three pairs of endings. The values are those of the pair with the highest work of separation less the cost of its two cuts, which is the potential's less what the bare slabs gain in DFT. Band edges are those of the unstrained bulk crystals in HSE06, plus any spin–orbit shift from r²SCAN in VASP, lined up by the atoms' potentials in each slab's middle, and followed to the interface along any field there.", "check_against_measurements": {"summary": "The barriers were compared with published measurements on 249 pairs, whatever face was measured and with a pair's two barriers related by its measured gap, and were 0.45 eV off for electrons and 0.53 for holes (root mean square), with the largest misses on wide gaps. Their differences between two substrates under one metal beat predicting none, though for electrons only narrowly without the gaps of over 5 eV, but those between two metals on one substrate didn't: they were 0.44 eV off against 0.38, though 70% of those measured at 0.2 eV or more had the right sign. The works were compared with those of 62 pairs, mostly from liquid drops on ceramics or glass and then raised by 28% (the median by which the solid metals' calculated surface energies exceed their liquids' measured surface tensions), and were 0.76 J/m² too high on average, most of all on nitrides, SiC and diamond, and their differences were worse than predicting none (1.04 against 0.54 J/m²). The dipole is unchecked. Where two metals' barriers were calculated to differ by 0.65 eV or more, the measured difference was typically a third of that, so a ranking of metals is the calculation's, and may not hold in real contacts. The 25 electron barriers that were calculated at 0.6 eV or less, with 1.5 eV or more for holes, were 0.5 eV too low on average. About a fifth of the library was added after this comparison: most of its magnets, ordered alloys and semimetals, every crystal of over 24 atoms, and those with Pr, Nd or a noble gas. Eleven electron barriers with those metals, seven of them Cr's, were then 0.77 eV off, or 0.43 without Cr on BN, which was 2.2 eV too low. Three more were stopped unfinished.", "properties": {"electron barrier": {"bar": "missed, with an error in a change of substrate of 0.63 eV, against a bar of 0.40 and 1.31 for predicting no change", "least_change_taken_as_resolved": "0.65 eV"}, "hole barrier": {"bar": "missed, with an error in a change of substrate of 0.80 eV, against a bar of 0.40 and 1.71 for predicting no change", "least_change_taken_as_resolved": "0.8 eV"}}, "failed": {"a barrier's change between two metals on one substrate": "an error of 0.44 eV, against a bar of 0.40 and 0.38 for predicting no change", "work of separation": "an error in a change of 1.04 J/m², against a bar of 0.45 and 0.54 for predicting no change"}}, "known_limit": "Against measurements of liquid metals on crystals with a gap, this method's works of separation did worse than predicting no change. They are those of ideal, clean faces, and can be many times the measured ones, above all on diamond, SiC and nitrides.", "warnings": ["Nothing tests how far the two crystals would react in time, or whether this interface could be grown. Other faces, endings or oxygen contents can give very different values."], "caution": "Some of these results are doubtful; see the notes after them.", "substrate": {"formula": "ZnSiO3", "space_group": "C2/c", "lattice_lengths_A": [9.714, 9.108, 5.284], "face": "(110)", "cells_in_the_ending": 1, "outer_planes_before_relaxing": "O, ZnO at 0.5 Å, ZnSiO at 1.2 Å, O at 1.9 Å", "on_the_relaxed_bare_face": "each element's outermost atom lies at a depth of 0.0 Å for O, 0.6 Å for Zn and 1.0 Å for Si", "hse06_gap_eV": 5.55, "r2scan_rvv10_gap_without_spin_orbit_coupling_eV": 4.15, "spin_orbit_coupling_included": true, "bare_ionisation_energy_eV": 9.29, "bare_electron_affinity_eV": 3.74}, "film": {"formula": "Ac", "space_group": "Fm-3m", "lattice_lengths_A": [5.657, 5.657, 5.657], "face": "(111)", "cells_in_the_ending": 1, "outer_planes_before_relaxing": "Ac, Ac at 3.3 Å", "note": "The lattice lengths are the unstrained crystal's, and the bare levels the strained film's.", "bare_work_function_eV": 3.18}, "fit": "5 cells of Ac(111) on 2 of ZnSiO₃(110), with [1-21] along [1-10], in 67.9 Å² and 140 atoms; the film is strained by +3.1% and −5.0% in the plane and +0.3% along its normal", "values": {"electron_barrier_eV": 1.31, "hole_barrier_eV": 4.24, "work_of_separation_J_per_m2": 2.3, "shortest_distance_across_A": 2.53, "interface_dipole_eV": -1.88}, "standard_errors": {}, "definitions": {"electron_barrier_eV": "The substrate's conduction edge less the Fermi level.", "hole_barrier_eV": "The Fermi level less the substrate's valence edge.", "work_of_separation_J_per_m2": "The energy to part the interface into two relaxed slabs, with the film still strained.", "shortest_distance_across_A": "The shortest distance between an atom of the substrate and one of the film.", "interface_dipole_eV": "How far joining raises the film's levels against the substrate's, from where a common vacuum level puts them."}, "search": ["the learned potential PET-MAD, with D3's dispersion, relaxed 32 placings, and has a work of separation of 2.15 J/m² for this one", "ZnSiO₃ ends, before relaxing and in one cell of its face, in O, ZnO at 0.5 Å, ZnSiO at 1.2 Å, O at 1.9 Å"], "other_endings": [], "bonding": "shortest distance across 2.53 Å (Ac–O, the film's atom first); contacts within 1.17 times their covalent radii and 0.7 Å of both atoms' shortest: Ac–O 14.7 per nm² at 2.53–3.14 Å, Ac–Zn 5.9 per nm² at 3.05–3.28 Å", "structure": {"cell_A": [[-1.743, 6.426, 0.0], [-10.567, 0.0, 0.0], [0.0, 0.0, 43.2]], "symbols": "O Zn O O Si Zn O O O Si Si O O O Zn Si O O Zn O O Zn O O Si Zn O O O Si Si O O O Zn Si O O Zn O O Zn O O Si Zn O O O Si Si O O O Zn Si O O Zn O O Zn O O Si Zn O O O Si Si O O O Zn Si O O Zn O O Zn O O Si Zn O O O Si Si O O O Zn Si O O Zn O O Zn O O Si Zn O O O Si Si O O O Zn Si O O Zn O Ac Ac Ac Ac Ac Ac Ac Ac Ac Ac Ac Ac Ac Ac Ac Ac Ac Ac Ac Ac", "substrate_atoms": 120, "positions_from_the_learned_potential_A": [[-4.95, 5.27, 6.51], [-3.86, 0.52, 7.15], [-4.87, 2.44, 7.01], [-2.0, 6.35, 7.93], [-4.85, 4.02, 7.48], [-0.99, 1.72, 8.18], [-3.57, 4.19, 8.5], [-2.75, 1.09, 8.71], [-6.23, 3.98, 8.48], [-2.2, 5.01, 8.79], [-3.2, 1.4, 10.23], [-4.73, 2.02, 10.21], [-2.31, 5.38, 10.37], [-2.07, 2.47, 10.75], [-3.91, 4.83, 11.2], [-5.84, 2.44, 11.36], [-3.17, 0.18, 11.32], [-5.47, 3.92, 11.87], [-6.55, 5.7, 12.08], [-0.5, 1.28, 12.5], [-2.93, 5.03, 13.0], [-2.16, 0.61, 13.41], [-3.25, 2.39, 13.62], [-5.57, 6.12, 14.08], [-2.94, 3.88, 14.15], [-4.81, 1.47, 14.27], [-1.47, 3.9, 14.86], [-1.08, 0.83, 15.19], [-4.11, 4.26, 15.22], [-5.58, 4.98, 15.24], [-1.39, 1.36, 16.68], [-2.86, 2.08, 16.69], [-5.89, 5.51, 16.73], [-5.5, 2.44, 17.05], [-2.16, 4.87, 17.65], [-4.03, 2.46, 17.77], [-1.4, 0.21, 17.83], [-3.72, 3.95, 18.3], [-4.81, 5.73, 18.5], [-4.04, 1.31, 18.92], [-6.47, 5.06, 19.42], [-0.42, 0.64, 19.84], [-1.47, 2.41, 20.08], [-3.83, 6.18, 20.54], [-1.22, 3.92, 20.58], [-3.05, 1.52, 20.65], [-5.06, 3.98, 21.37], [-4.58, 0.95, 21.65], [-2.42, 4.26, 21.64], [-3.86, 5.03, 21.7], [-4.86, 1.53, 23.1], [-1.07, 1.86, 23.38], [-4.08, 5.61, 23.2], [-3.67, 2.57, 23.57], [-5.35, 5.26, 24.8], [-2.22, 2.51, 24.32], [-4.88, 0.48, 24.37], [-1.65, 4.0, 24.65], [-2.89, 5.6, 24.81], [-2.47, 1.83, 25.8], [-10.23, 5.27, 6.51], [-9.14, 0.52, 7.15], [-10.16, 2.44, 7.01], [-7.29, 6.35, 7.93], [-10.14, 4.02, 7.48], [-6.28, 1.72, 8.18], [-8.86, 4.19, 8.5], [-8.03, 1.09, 8.71], [-11.51, 3.98, 8.48], [-7.48, 5.01, 8.79], [-8.48, 1.4, 10.23], [-10.01, 2.02, 10.21], [-7.59, 5.38, 10.37], [-7.35, 2.47, 10.75], [-9.19, 4.83, 11.2], [-11.12, 2.44, 11.36], [-8.46, 0.18, 11.32], [-10.75, 3.92, 11.87], [-11.83, 5.7, 12.08], [-5.78, 1.28, 12.5], [-8.22, 5.03, 13.0], [-7.45, 0.61, 13.41], [-8.53, 2.39, 13.62], [-10.86, 6.12, 14.08], [-8.22, 3.88, 14.15], [-10.09, 1.47, 14.27], [-6.75, 3.9, 14.86], [-6.37, 0.83, 15.19], [-9.4, 4.26, 15.22], [-10.86, 4.98, 15.24], [-6.68, 1.36, 16.68], [-8.14, 2.08, 16.69], [-11.17, 5.51, 16.73], [-10.78, 2.44, 17.05], [-7.45, 4.87, 17.65], [-9.32, 2.46, 17.77], [-6.68, 0.21, 17.83], [-9.01, 3.95, 18.3], [-10.09, 5.73, 18.5], [-9.32, 1.31, 18.92], [-11.76, 5.06, 19.42], [-5.71, 0.64, 19.84], [-6.74, 2.41, 20.08], [-9.13, 6.16, 20.43], [-6.48, 3.92, 20.58], [-8.34, 1.53, 20.66], [-10.35, 3.95, 21.35], [-9.83, 0.94, 21.71], [-7.73, 4.23, 21.6], [-9.15, 5.02, 21.59], [-10.09, 1.36, 23.23], [-6.36, 2.18, 23.19], [-9.41, 5.7, 23.03], [-9.0, 2.54, 23.69], [-10.51, 4.94, 24.53], [-7.47, 2.81, 24.19], [-9.99, 0.23, 24.42], [-7.12, 4.35, 24.46], [-8.32, 5.93, 24.63], [-7.32, 2.17, 25.7], [-1.49, 5.39, 36.69], [-3.77, 5.7, 33.59], [-0.47, 0.7, 30.38], [-1.29, 3.49, 27.38], [-2.56, 1.53, 36.69], [-4.84, 1.85, 33.59], [-3.44, 3.19, 30.41], [-4.11, 6.01, 27.71], [-6.44, 0.25, 36.69], [-8.72, 0.56, 33.59], [-7.26, 1.96, 30.31], [-7.86, 4.44, 27.31], [-5.37, 4.1, 36.69], [-7.65, 4.42, 33.59], [-6.3, 5.92, 30.53], [-4.96, 1.9, 26.62], [-9.25, 2.82, 36.69], [-0.96, 3.13, 33.59], [-10.06, 4.6, 30.53], [-8.98, 0.7, 26.85]], "relaxed_positions_A": [[-4.95, 5.27, 6.51], [-3.86, 0.52, 7.15], [-4.87, 2.44, 7.01], [-2.0, 6.35, 7.93], [-4.85, 4.02, 7.48], [-0.99, 1.72, 8.18], [-3.57, 4.19, 8.5], [-2.75, 1.09, 8.71], [-6.23, 3.98, 8.48], [-2.2, 5.01, 8.79], [-3.2, 1.4, 10.23], [-4.73, 2.02, 10.21], [-2.31, 5.38, 10.37], [-2.07, 2.47, 10.75], [-3.91, 4.83, 11.2], [-5.84, 2.44, 11.36], [-3.17, 0.18, 11.32], [-5.47, 3.92, 11.87], [-6.55, 5.7, 12.08], [-0.5, 1.28, 12.5], [-2.93, 5.03, 13.0], [-2.16, 0.61, 13.41], [-3.25, 2.39, 13.62], [-5.57, 6.12, 14.08], [-2.94, 3.88, 14.15], [-4.81, 1.47, 14.27], [-1.47, 3.9, 14.86], [-1.08, 0.83, 15.19], [-4.11, 4.26, 15.22], [-5.58, 4.98, 15.24], [-1.39, 1.36, 16.68], [-2.86, 2.08, 16.69], [-5.89, 5.51, 16.73], [-5.5, 2.44, 17.05], [-2.16, 4.87, 17.65], [-4.03, 2.46, 17.77], [-1.4, 0.21, 17.83], [-3.72, 3.95, 18.3], [-4.81, 5.73, 18.5], [-4.04, 1.31, 18.92], [-6.47, 5.06, 19.42], [-0.42, 0.64, 19.84], [-1.48, 2.41, 20.04], [-3.81, 6.17, 20.58], [-1.22, 3.91, 20.58], [-3.04, 1.5, 20.66], [-5.04, 3.98, 21.36], [-4.62, 0.92, 21.59], [-2.41, 4.25, 21.65], [-3.85, 5.03, 21.76], [-4.9, 1.52, 23.04], [-1.1, 1.79, 23.25], [-4.06, 5.55, 23.27], [-3.69, 2.55, 23.46], [-5.38, 5.24, 24.85], [-2.23, 2.44, 24.2], [-4.91, 0.49, 24.3], [-1.64, 3.9, 24.59], [-2.84, 5.54, 24.94], [-2.52, 1.76, 25.68], [-10.23, 5.27, 6.51], [-9.14, 0.52, 7.15], [-10.16, 2.44, 7.01], [-7.29, 6.35, 7.93], [-10.14, 4.02, 7.48], [-6.28, 1.72, 8.18], [-8.86, 4.19, 8.5], [-8.03, 1.09, 8.71], [-11.51, 3.98, 8.48], [-7.48, 5.01, 8.79], [-8.48, 1.4, 10.23], [-10.01, 2.02, 10.21], [-7.59, 5.38, 10.37], [-7.35, 2.47, 10.75], [-9.19, 4.83, 11.2], [-11.12, 2.44, 11.36], [-8.46, 0.18, 11.32], [-10.75, 3.92, 11.87], [-11.83, 5.7, 12.08], [-5.78, 1.28, 12.5], [-8.22, 5.03, 13.0], [-7.45, 0.61, 13.41], [-8.53, 2.39, 13.62], [-10.86, 6.12, 14.08], [-8.22, 3.88, 14.15], [-10.09, 1.47, 14.27], [-6.75, 3.9, 14.86], [-6.37, 0.83, 15.19], [-9.4, 4.26, 15.22], [-10.86, 4.98, 15.24], [-6.68, 1.36, 16.68], [-8.14, 2.08, 16.69], [-11.17, 5.51, 16.73], [-10.78, 2.44, 17.05], [-7.45, 4.87, 17.65], [-9.32, 2.46, 17.77], [-6.68, 0.21, 17.83], [-9.01, 3.95, 18.3], [-10.09, 5.73, 18.5], [-9.32, 1.31, 18.92], [-11.76, 5.06, 19.42], [-5.71, 0.64, 19.84], [-6.74, 2.42, 20.06], [-9.13, 6.15, 20.42], [-6.48, 3.92, 20.59], [-8.33, 1.52, 20.67], [-10.33, 3.93, 21.3], [-9.83, 0.89, 21.65], [-7.72, 4.25, 21.59], [-9.16, 5.02, 21.6], [-10.1, 1.31, 23.18], [-6.4, 2.18, 23.12], [-9.44, 5.67, 23.03], [-9.03, 2.51, 23.59], [-10.46, 4.8, 24.55], [-7.51, 2.8, 24.13], [-9.97, 0.22, 24.39], [-7.18, 4.33, 24.43], [-8.35, 5.95, 24.66], [-7.35, 2.14, 25.64], [-1.72, 5.4, 36.87], [-3.99, 5.71, 33.77], [-0.62, 0.98, 30.59], [-1.34, 3.4, 27.19], [-2.78, 1.54, 36.87], [-5.06, 1.85, 33.77], [-3.58, 3.33, 30.49], [-4.11, 5.88, 27.81], [-6.66, 0.26, 36.87], [-8.94, 0.57, 33.77], [-7.38, 2.2, 30.5], [-7.86, 4.33, 27.2], [-5.59, 4.11, 36.87], [-7.87, 4.42, 33.77], [-6.44, 6.09, 30.6], [-4.95, 1.79, 26.48], [-9.47, 2.83, 36.87], [-1.18, 3.14, 33.77], [-10.23, 4.84, 30.55], [-9.06, 0.64, 26.76]], "largest_force_eV_per_A": 0.078}, "notes_on_the_results": {"warnings": ["The joined cell has rearranged, moving an atom of Ac in Ac by 2.0 Å, and another search could end elsewhere.", "Alone, the slab of Ac has rearranged, moving an atom of Ac by 1.9 Å. Its bare levels are that slab's, and the work is measured against it."]}, "run_times": ["structure search with the learned potential PET-MAD and D3 (140 atoms): 476 s on 16 vCPUs (AMD EPYC).", "r²SCAN+rVV10 potentials and edges of a bulk crystal in our DFT code (20 atoms): 7 s on 16 vCPUs (AMD EPYC).", "HSE06 band edges of a bulk crystal in our DFT code (20 atoms): 13 s on 16 vCPUs (AMD EPYC).", "r²SCAN+rVV10 relaxation of a slab in our DFT code, 3 runs (20 to 140 atoms): 101 to 3,975 s each on 16 vCPUs (AMD EPYC, Intel Xeon).", "r²SCAN+rVV10 single point of a slab in our DFT code (140 atoms): 600 s on 60 vCPUs (Intel Xeon).", "r²SCAN+rVV10 relaxation of a slab in our DFT code (120 atoms): 94 s on 16 vCPUs (AMD EPYC).", "r²SCAN+rVV10 single point of a slab in our DFT code (120 atoms): 153 s on 16 vCPUs (Intel Xeon).", "r²SCAN+rVV10 single point of a slab in our DFT code (20 atoms): 65 s on 16 vCPUs (AMD EPYC)."]}